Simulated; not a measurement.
{"series": "Reactions with H2O in the gas: protolysis, by its H–OH, at a precursor's CH3O", "what_changes": "the precursor, which may be a fragment of one or the product of its earlier exchanges, and may never have been made", "about": "These values are gathered from the members' own records, and the series may have further members that aren't given here. A pair of members is compared in the methods that have both. The methods disagree on it if two put it in opposite orders, each by more than any stated margin, and it's otherwise too close to tell if one is within that margin. Signs are counted likewise. A percentage is null where the mean size is within the margin. Agreement between methods doesn't show that they're right.", "quantities": [{"quantity": "the reaction's enthalpy at 298 K, in kJ/mol", "methods_and_checks": ["Single points in def2-TZVPD in PySCF, on ωB97X-D3(BJ) structures (or in a few cases ωB97X-V's) that the learned potential OrbMol-v2 proposed, with harmonic thermal terms. Each is one reaction of free molecules in the gas, which was listed by rule, and the pair may react faster in another way. Against measurements on small molecules, ωB97M-V missed three of our five marks. Its reaction enthalpies are off by 7 kJ/mol on average (8%) in 27 cases with no transition metal, which passed, and by 20 (24%) in 14 with one, which missed. Its 16 rates of abstraction are off threefold on average, which passed. Its 12 other rates are off twentyfold, and their changes between like cases by 106%, which missed. The worst are its only two of transition metals: Ti(NMe2)4 with NH3 is ten million times too slow, for no known reason, and Fe(CO)4 with H2, which changes spin, 20,000 times too fast. Its 20 activation energies are off by 7 kJ/mol (42%), which missed. In that order CCSD(T), which lacks that Ti case, is off by 6%, 16%, elevenfold, eightfold and 21%. Four more cases have no calculated rate. Nearly all the rates are of silanes and germanes, and none is of Mo, W, Ru, Rh or Ir, nor of an exchange between centres, a silylation, an addition to an oxo or a transfer of O."], "members": [{"member": "Hf(CH3O)(OH)3 + H2O → Hf(OH)4 + CH3OH", "note": "Its own record has doubts.", "ωB97M-V": 7.5, "PW6B95-D3(BJ)": 9.7, "PBE0-D3(BJ)": 9.6, "r²SCAN-D4": 9.2}, {"member": "Hf(CH3O)2(OH)2 + H2O → Hf(CH3O)(OH)3 + CH3OH", "note": "Its own record has doubts.", "ωB97M-V": 7.3, "PW6B95-D3(BJ)": 9.5, "PBE0-D3(BJ)": 9.7, "r²SCAN-D4": 9.3}, {"member": "Hf(CH3O)3(OH) + H2O → Hf(CH3O)2(OH)2 + CH3OH", "note": "Its own record has doubts.", "ωB97M-V": 7.4, "PW6B95-D3(BJ)": 9.5, "PBE0-D3(BJ)": 9.8, "r²SCAN-D4": 9.4}, {"member": "Si(OCH3)(OH)3 + H2O → Si(OH)4 + CH3OH", "ωB97M-V": 3.2, "PW6B95-D3(BJ)": 2.2, "PBE0-D3(BJ)": 2.1, "r²SCAN-D4": 2.2}, {"member": "Si(OCH3)2(OH)2 + H2O → Si(OCH3)(OH)3 + CH3OH", "ωB97M-V": 3.5, "PW6B95-D3(BJ)": 2.5, "PBE0-D3(BJ)": 2.4, "r²SCAN-D4": 2.5}, {"member": "Si(OCH3)3(OH) + H2O → Si(OCH3)2(OH)2 + CH3OH", "ωB97M-V": 3.6, "PW6B95-D3(BJ)": 2.3, "PBE0-D3(BJ)": 2.4, "r²SCAN-D4": 2.5}, {"member": "Ta(CH3O)2(OH)3 + H2O → Ta(CH3O)(OH)4 + CH3OH", "note": "Its own record has doubts.", "ωB97M-V": 13.4, "PW6B95-D3(BJ)": 15.7, "PBE0-D3(BJ)": 15.1, "r²SCAN-D4": 15.1}, {"member": "Ta(CH3O)3(OH)2 + H2O → Ta(CH3O)2(OH)3 + CH3OH", "note": "Its own record has doubts.", "ωB97M-V": 9.1, "PW6B95-D3(BJ)": 9.0, "PBE0-D3(BJ)": 8.7, "r²SCAN-D4": 9.0}, {"member": "Ta(CH3O)4(OH) + H2O → Ta(CH3O)3(OH)2 + CH3OH", "note": "Its own record has doubts.", "ωB97M-V": 9.9, "PW6B95-D3(BJ)": 12.1, "PBE0-D3(BJ)": 10.7, "r²SCAN-D4": 10.4}], "agreement": {"margin": 4.0, "all methods": {"on_each_member's_sign": {"agree": 6, "disagree": 0, "too_close_to_tell": 3}, "on_each_pair's_order": {"agree": 16, "disagree": 0, "too_close_to_tell": 20}}, "PW6B95-D3(BJ) against ωB97M-V": {"on_each_member's_sign": {"agree": 6, "disagree": 0, "too_close_to_tell": 3}, "on_each_pair's_order": {"agree": 16, "disagree": 0, "too_close_to_tell": 20}, "mean_difference": 0.844, "mean_absolute_difference_as_percent_of_the_mean_size": 22.2, "mean_absolute_difference_in_changes_between_members_as_percent_of_their_mean_size": null}, "PBE0-D3(BJ) against ωB97M-V": {"on_each_member's_sign": {"agree": 6, "disagree": 0, "too_close_to_tell": 3}, "on_each_pair's_order": {"agree": 16, "disagree": 0, "too_close_to_tell": 20}, "mean_difference": 0.622, "mean_absolute_difference_as_percent_of_the_mean_size": 20.3, "mean_absolute_difference_in_changes_between_members_as_percent_of_their_mean_size": null}, "r²SCAN-D4 against ωB97M-V": {"on_each_member's_sign": {"agree": 6, "disagree": 0, "too_close_to_tell": 3}, "on_each_pair's_order": {"agree": 16, "disagree": 0, "too_close_to_tell": 20}, "mean_difference": 0.522, "mean_absolute_difference_as_percent_of_the_mean_size": 17.1, "mean_absolute_difference_in_changes_between_members_as_percent_of_their_mean_size": null}}}, {"quantity": "the enthalpy of the fastest path's highest saddle over the free reactants at 298 K, in kJ/mol", "methods_and_checks": ["Single points in def2-TZVPD in PySCF, on ωB97X-D3(BJ) structures (or in a few cases ωB97X-V's) that the learned potential OrbMol-v2 proposed, with harmonic thermal terms. Each is one reaction of free molecules in the gas, which was listed by rule, and the pair may react faster in another way. Against measurements on small molecules, ωB97M-V missed three of our five marks. Its reaction enthalpies are off by 7 kJ/mol on average (8%) in 27 cases with no transition metal, which passed, and by 20 (24%) in 14 with one, which missed. Its 16 rates of abstraction are off threefold on average, which passed. Its 12 other rates are off twentyfold, and their changes between like cases by 106%, which missed. The worst are its only two of transition metals: Ti(NMe2)4 with NH3 is ten million times too slow, for no known reason, and Fe(CO)4 with H2, which changes spin, 20,000 times too fast. Its 20 activation energies are off by 7 kJ/mol (42%), which missed. In that order CCSD(T), which lacks that Ti case, is off by 6%, 16%, elevenfold, eightfold and 21%. Four more cases have no calculated rate. Nearly all the rates are of silanes and germanes, and none is of Mo, W, Ru, Rh or Ir, nor of an exchange between centres, a silylation, an addition to an oxo or a transfer of O."], "members": [{"member": "Hf(CH3O)(OH)3 + H2O → Hf(OH)4 + CH3OH", "note": "Its own record has doubts.", "ωB97M-V": -13.3, "PW6B95-D3(BJ)": -6.2, "PBE0-D3(BJ)": -16.4, "r²SCAN-D4": -25.1}, {"member": "Hf(CH3O)2(OH)2 + H2O → Hf(CH3O)(OH)3 + CH3OH", "note": "Its own record has doubts.", "ωB97M-V": -15.5, "PW6B95-D3(BJ)": -8.6, "PBE0-D3(BJ)": -19.0, "r²SCAN-D4": -27.4}, {"member": "Hf(CH3O)3(OH) + H2O → Hf(CH3O)2(OH)2 + CH3OH", "note": "Its own record has doubts.", "ωB97M-V": -14.9, "PW6B95-D3(BJ)": -7.8, "PBE0-D3(BJ)": -17.7, "r²SCAN-D4": -25.6}, {"member": "Si(OCH3)(OH)3 + H2O → Si(OH)4 + CH3OH", "ωB97M-V": 72.1, "PW6B95-D3(BJ)": 73.1, "PBE0-D3(BJ)": 68.0, "r²SCAN-D4": 63.0}, {"member": "Si(OCH3)2(OH)2 + H2O → Si(OCH3)(OH)3 + CH3OH", "ωB97M-V": 73.6, "PW6B95-D3(BJ)": 75.1, "PBE0-D3(BJ)": 70.1, "r²SCAN-D4": 64.2}, {"member": "Si(OCH3)3(OH) + H2O → Si(OCH3)2(OH)2 + CH3OH", "ωB97M-V": 78.4, "PW6B95-D3(BJ)": 79.4, "PBE0-D3(BJ)": 75.4, "r²SCAN-D4": 69.3}, {"member": "Ta(CH3O)2(OH)3 + H2O → Ta(CH3O)(OH)4 + CH3OH", "note": "Its own record has doubts.", "ωB97M-V": -11.5, "PW6B95-D3(BJ)": -2.2, "PBE0-D3(BJ)": -8.4, "r²SCAN-D4": -16.7}, {"member": "Ta(CH3O)3(OH)2 + H2O → Ta(CH3O)2(OH)3 + CH3OH", "note": "Its own record has doubts.", "ωB97M-V": -16.8, "PW6B95-D3(BJ)": -9.6, "PBE0-D3(BJ)": -15.0, "r²SCAN-D4": -23.1}, {"member": "Ta(CH3O)4(OH) + H2O → Ta(CH3O)3(OH)2 + CH3OH", "note": "Its own record has doubts.", "ωB97M-V": -18.0, "PW6B95-D3(BJ)": -10.0, "PBE0-D3(BJ)": -16.7, "r²SCAN-D4": -24.6}], "agreement": {"margin": 4.0, "all methods": {"on_each_member's_sign": {"agree": 8, "disagree": 0, "too_close_to_tell": 1}, "on_each_pair's_order": {"agree": 22, "disagree": 0, "too_close_to_tell": 14}}, "PW6B95-D3(BJ) against ωB97M-V": {"on_each_member's_sign": {"agree": 8, "disagree": 0, "too_close_to_tell": 1}, "on_each_pair's_order": {"agree": 22, "disagree": 0, "too_close_to_tell": 14}, "mean_difference": 5.46, "mean_absolute_difference_as_percent_of_the_mean_size": 15.6, "mean_absolute_difference_in_changes_between_members_as_percent_of_their_mean_size": 7.9}, "PBE0-D3(BJ) against ωB97M-V": {"on_each_member's_sign": {"agree": 9, "disagree": 0}, "on_each_pair's_order": {"agree": 22, "disagree": 0, "too_close_to_tell": 14}, "mean_difference": -1.53, "mean_absolute_difference_as_percent_of_the_mean_size": 8.3, "mean_absolute_difference_in_changes_between_members_as_percent_of_their_mean_size": 6.5}, "r²SCAN-D4 against ωB97M-V": {"on_each_member's_sign": {"agree": 9, "disagree": 0}, "on_each_pair's_order": {"agree": 22, "disagree": 0, "too_close_to_tell": 14}, "mean_difference": -8.9, "mean_absolute_difference_as_percent_of_the_mean_size": 25.5, "mean_absolute_difference_in_changes_between_members_as_percent_of_their_mean_size": 6.2}}}]}